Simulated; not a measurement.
{"formula": "Rb2MgPd2O6", "space_group": "C2/m", "property": "orbital make-up of the electronic states", "method": {"name": "r²SCAN, with Löwdin's projections of the states", "program": "our DFT code", "known_error": "In our tests on 61 crystals, our DFT code and VASP agreed within 0.05 eV on a centre and 1 point on a share nine times in ten, but another choice of orbitals often changes a share by 10 to 60% of itself, and typically moves a centre by 0.1 eV, or by 0.3 for an early metal's d and 0.7 for a metal's p."}, "notes": ["Our DFT code projects the states on free atoms' orbitals, made orthogonal by Löwdin's method, and our own script averages over energy, so counts and shares are approximate.", "A shell's centre is the mean energy of the middle 80% of its filled states, over all its element's atoms, and its marks are the means around their 10% and 90% points. Its count includes its share of the bonds, so a formally empty shell has one too.", "What a shell has below the lowest energy that is counted, as in the 2s bands of N, O and F, is left out, so its count can be short.", "Energies are from the valence-band top, and states are counted down to −12 eV, or −17 for Rb 4p. A shell may have gaps between its marks, so its centre is a mean and needn't be a level. Weight in a distant band can pull a mark far out, and the centre too.", "The shares of the highest filled and the lowest empty state are means over any states that are degenerate with them. Those within 0.3 eV can differ, since a flatter band nearby can outweigh that state.", "The rest of the states lies in shells that aren't named, such as most elements' outer s, or in no orbital, as between the atoms. Most metals' empty p shells aren't projected on, so their neighbours' counts and shares take in part of that weight.", "These states are calculated without spin–orbit coupling, which would split Rb 4p.", "The remaining notes are on the crystal's structure and ground state.", "In our tests on compounds of Rh, Ir, Pd, Pt or Au with oxygen or a halogen, the gap in r²SCAN was typically 30 to 50% narrower than HSE06's, which may itself be too wide."], "structure": {"cell": {"a": 5.329, "b": 9.281, "c": 6.619, "beta": 105.17}, "sites": [["Rb", "4g", 0, 0.1658, 0], ["Mg", "2c", 0, 0, 0.5], ["Pd", "4h", 0, 0.3339, 0.5], ["O", "4i", 0.291, 0, 0.3391], ["O", "8j", 0.2221, 0.1712, 0.6591]], "relaxed_in": "r²SCAN", "starting_structure": "a guess, made by putting other elements into another crystal's structure, and relaxing or resizing it with learned potentials"}, "values": {"filled_shells": {"Rb 4p": {"electrons_per_atom": 5.9, "centre_eV": -10.12, "lower_mark_eV": -11.2, "upper_mark_eV": -9.2}, "Pd 4d": {"electrons_per_atom": 7.9, "centre_eV": -3.34, "lower_mark_eV": -5.5, "upper_mark_eV": -0.5}, "O 2p": {"electrons_per_atom": 5.0, "centre_eV": -2.47, "lower_mark_eV": -5.2, "upper_mark_eV": -0.5}}, "shares_within_0.3_eV_of_the_valence_band_top_percent": {"O 2p": 63, "Pd 4d": 34, "the rest": 4}, "shares_within_0.3_eV_of_the_conduction_band_bottom_percent": {"Pd 4d": 45, "O 2p": 44, "the rest": 11}, "shares_of_the_highest_filled_state_percent": {"O 2p": 67, "Pd 4d": 31, "the rest": 3}, "shares_of_the_lowest_empty_state_percent": {"Pd 4d": 46, "O 2p": 42, "the rest": 12}}, "ground_state": {"method": "r²SCAN", "program": "our DFT code", "energy_above_hull_meV_per_atom": 0, "magnetic_order": "none"}, "notes_on_the_results": {"notes": ["The highest energy at which Rb 4p holds most of the states is −9.14 eV, and the next band begins 3.30 eV above that."]}, "run_times": {"this_property": ["Our DFT code, r²SCAN single point with density of states (11 atoms, 144 k-points, 1,521-point k-mesh for the density of states): 27 s on 16 vCPUs (Intel Xeon)."]}}